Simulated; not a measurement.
{"reaction": "Rh(Me-amd)(CO) + CH3CH2I → Rh(Me-amd)(C2H5)I(CO)", "what": "Oxidative addition in the gas: the metal inserts into the C–I bond of CH3CH2I.", "abbreviations": {"Me-amd": "N,N'-dimethylacetamidinate, C4H9N2"}, "about": "One reaction of two uncharged molecules in the gas. The first is a precursor for atomic layer or chemical vapour deposition, a fragment of one or the product of its earlier exchanges, and the other a co-reactant, etchant, by-product or radical that it may meet. Such reactions run where doses overlap, and are only analogues of those on a surface. The reaction was listed by rule, so the same pair may react faster in another way, and its molecules may never have been made. Each is taken as a monomer, though some, such as BH3 and many of Al's, dimerise. Formulas show which atoms are joined, and no multiple bonds.", "method": {"program": "PySCF 2.15.1, in Gaussian basis sets with density fitting. Elements beyond Kr have scalar-relativistic core potentials, and lighter ones no relativity.", "search": "The learned potential OrbMol-v2 searched each molecule's shapes, conformers and spins. It sought the path from random guesses with the bonds half made, and by drawing the free molecules together, and followed each saddle down on both sides. Isomers of one complex are taken to interconvert freely.", "structures": "The lowest few forms of each molecule and the lowest path's saddles were relaxed in ωB97X-D3(BJ), in def2-TZVP with def2-SVP on C and H. So were that path's intermediates, and the reactants' complex and the deepest one where the potential binds them by over 34 kJ/mol, in one whole spin. That functional also gave the harmonic vibrations (by finite differences), the dipoles, the Mayer bond orders and the Hirshfeld charges, whose free atoms are spherical, spin-restricted Hartree–Fock ones.", "energies": "Single points on those structures in def2-TZVPD, with no counterpoise correction. ωB97M-V is the main method, and each molecule has the spin that is lowest in it. Open shells are unrestricted, and so is a singlet saddle, pair's complex or molecule with a partly filled d shell, where ωB97X-D3(BJ) finds that lower. Those states were tested for stability only in that functional, from which the others start. The d⁰ molecules of Cr, Ru and Os were tested too, unless a doubt says otherwise, but are taken as open shells only where all four functionals prefer that by 8 kJ/mol or more, since exact exchange favours it. Other singlet molecules are restricted and untested. r²SCAN has no exact exchange, and usually puts barriers too low. Spin–orbit coupling is left out, but for the levels of free O, OH and halogen atoms, which are from separate first-order PBE0 runs in our DFT code.", "thermal_terms": "Ideal gases at 1 bar, of rigid rotors with unscaled harmonic vibrations, each in one conformer. The entropy of modes under about 100 cm⁻¹ is damped by Grimme's formula. All the methods share these terms.", "rates": "Transition-state theory from the free reactants over each saddle, with Eckart's tunnelling. That is in series with their meeting, as hard spheres 5 Å across, and with the products' parting, by detailed balance with such a meeting (or for a single product, with its falling apart at kT/h). They're forward rates, in the limit of high pressure, with any complex in a steady state. An error of 10 kJ/mol changes one eightfold at 300 °C. The shared entropies' error can be tenfold too, and isn't in the spread."}, "known_errors": ["Against measurements on small molecules, ωB97M-V missed three of our five marks. Its reaction enthalpies are off by 7 kJ/mol on average (8%) in 27 cases with no transition metal, which passed, and by 20 (24%) in 14 with one, which missed. Its 16 rates of abstraction are off threefold on average, which passed. Its 12 other rates are off twentyfold, and their changes between like cases by 106%, which missed. The worst are its only two of transition metals: Ti(NMe2)4 with NH3 is ten million times too slow, for no known reason, and Fe(CO)4 with H2, which changes spin, 20,000 times too fast. Its 20 activation energies are off by 7 kJ/mol (42%), which missed. In that order CCSD(T), which lacks that Ti case, is off by 6%, 16%, elevenfold, eightfold and 21%. Four more cases have no calculated rate. Nearly all the rates are of silanes and germanes, and none is of Mo, W, Ru, Rh or Ir, nor of an exchange between centres, a silylation, an addition to an oxo or a transfer of O.", "In 47 random cases with a rate, most of them small, a separate search from other random starts gave one over ten times higher in 1 (2%), by 300,000 times, and over ten times lower in 2.", "DFT refines only the potential's lowest saddle for a stage, unless that fails. "], "molecules": {"Rh(Me-amd)(CO)": {"spin": "singlet", "charges_e": ["Rh +0.21"], "dipole_D": 3.71, "symmetry_number": 1}, "CH3CH2I": {"spin": "singlet", "reacting_bonds": ["C–I 2.13 Å, order 1.03"], "charges_e": ["C -0.08"], "dipole_D": 1.91, "symmetry_number": 1}, "Rh(Me-amd)(C2H5)I(CO)": {"spin": "singlet", "reacting_bonds": ["Rh–C 2.04 Å, order 1.08", "Rh–I 2.59 Å, order 0.92"], "charges_e": ["Rh +0.39"], "dipole_D": 6.59, "symmetry_number": 1}}, "the_parted_bond_in_the_product": "C–I 3.50 Å, order 0.00", "reaction_enthalpy_at_298_K_kJ_mol": {"ωB97M-V": -169.9, "PW6B95-D3(BJ)": -170.8, "PBE0-D3(BJ)": -179.7, "r²SCAN-D4": -202.9, "range": "33.0 kJ/mol, 18% of their mean size", "signs": "agree"}, "of_which_zero_point_kJ_mol": 4.6, "reaction_entropy_at_298_K_J_mol_K": -186.0, "ωB97M-V_reaction_free_energy_at_1_bar_kJ_mol": {"100 °C": -99.6, "200 °C": -80.0, "300 °C": -60.4, "400 °C": -40.9}, "paths": [{"whole_spin": "singlet", "tries": 176, "path": "The lowest found. A lower one may exist.", "stages": [{"saddle_between": "the reactants' complex and the product, by descents in DFT", "imaginary_mode_cm-1": "290i", "enthalpy_over_the_free_reactants_at_298_K_kJ_mol": {"ωB97M-V": -34.8, "PW6B95-D3(BJ)": -43.8, "PBE0-D3(BJ)": -48.6, "r²SCAN-D4": -66.5, "range": "31.7 kJ/mol, 65% of their mean size", "signs": "agree"}, "of_which_zero_point_kJ_mol": 0.1, "entropy_at_298_K_J_mol_K": -193.4, "parting": ["C–I 2.37 Å, order 0.69"], "forming": ["Rh–C 2.47 Å, order 0.31", "Rh–I 2.59 Å, order 0.66"], "charge_on_the_first_reactants_atoms_e": -0.06, "structure_Å": "Rh 0.00 0.00 0.00; C 0.01 2.97 1.25; H -0.68 3.48 0.55; H 1.04 3.14 0.89; H -0.07 3.45 2.24; N -0.22 1.54 1.33; C -1.35 1.02 1.78; C -2.46 1.81 2.43; H -2.99 1.21 3.17; H -3.18 2.12 1.66; H -2.07 2.72 2.91; N -1.42 -0.28 1.51; C -2.68 -0.98 1.60; H -2.56 -2.00 1.20; H -3.49 -0.50 1.02; H -3.02 -1.08 2.65; C 1.25 0.69 -1.17; O 2.00 1.14 -1.91; C 0.21 -3.29 0.99; H -0.32 -4.11 0.48; H -0.49 -2.77 1.66; H 1.01 -3.73 1.62; C 0.84 -2.32 0.03; H 1.51 -2.77 -0.70; H 1.39 -1.52 0.57; I -0.81 -1.87 -1.61"}], "lowest_complexes_found": [{"what": "the reactants' complex", "enthalpy_over_the_free_reactants_at_298_K_kJ_mol": {"ωB97M-V": -107.1, "PW6B95-D3(BJ)": -108.0, "PBE0-D3(BJ)": -114.1, "r²SCAN-D4": -119.6, "range": "12.5 kJ/mol, 11% of their mean size", "signs": "agree"}, "entropy_at_298_K_J_mol_K": -177.5, "parting": ["C–I 2.14 Å, order 0.99"], "forming": ["Rh–C 3.59 Å, order 0.00", "Rh–I 2.59 Å, order 0.58"], "charge_on_the_first_reactants_atoms_e": -0.2}]}], "rates": {"°C": [100, 200, 300, 400], "log10_rate_constant_cm3_per_molecule_and_s": {"ωB97M-V": [-11.7, -12.6, -13.2, -13.6], "PW6B95-D3(BJ)": [-10.5, -11.7, -12.4, -12.9], "PBE0-D3(BJ)": [-10.0, -11.1, -12.0, -12.5], "r²SCAN-D4": [-9.6, -9.7, -10.4, -11.1], "range": [2.1, 2.9, 2.8, 2.5]}, "ωB97M-V_log10_chance_per_collision": [-2.1, -3.1, -3.7, -4.1], "ωB97M-V_limited_at_300_°C_by": "a saddle", "ωB97M-V_tunnelling_factor_at_the_highest_saddle": [1.0, 1.0, 1.0, 1.0]}, "doubts": ["A single product has to lose its energy in collisions, so at a reactor's low pressure the rate can be far lower, or the product may fall apart in another way.", "Only side-on paths were sought, and none by attack on the carbon's back or by radicals.", "Some of these results are doubtful; see the notes after them."], "notes_on_the_results": {"doubts": ["Its highest saddle lies below the free reactants in electronic energy, where transition-state theory overstates the rate. No barrier was sought on the way into the complex before it."]}, "run_times": ["search over shapes, conformers and spins, with the learned potential OrbMol-v2, 2 runs (8 to 18 atoms): 19 to 146 s each on 4 vCPUs (AMD EPYC).", "ωB97X-D3(BJ) relaxations and vibrations, and single points in four functionals, in PySCF (18 atoms): 2,462 s on 8 vCPUs (AMD EPYC).", "ωB97X-D3(BJ) relaxations and vibrations, and single points in four functionals, in PySCF (8 atoms): 100 s on 4 vCPUs (AMD EPYC).", "search over shapes, conformers and spins, with the learned potential OrbMol-v2 (26 atoms): 205 s on 16 vCPUs (AMD EPYC).", "ωB97X-D3(BJ) relaxations and vibrations, and single points in four functionals, in PySCF (26 atoms): 4,233 s on 16 vCPUs (AMD EPYC).", "search for a reaction's path, with the learned potential OrbMol-v2, 2 runs (26 atoms): 693 to 985 s each on 16 vCPUs (AMD EPYC, Intel Xeon).", "ωB97X-D3(BJ) saddle search and vibrations, and single points in four functionals, in PySCF (26 atoms): 7,549 s on 16 vCPUs (Intel Xeon).", "ωB97X-D3(BJ) relaxation of a complex, its vibrations, and single points in four functionals, in PySCF (26 atoms): 3,031 s on 16 vCPUs (AMD EPYC)."]}